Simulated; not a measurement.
{"property": "nucleation of a metal on a surface: a small cluster, flat against heaped", "metal": "Nb", "atoms": 6, "substrate": "bare MgO(100)", "series": ["Nb clusters on bare MgO(100), by the number of atoms", "Clusters of 6 atoms on bare MgO(100), by the metal", "Clusters of 6 Nb atoms, by the substrate"], "slab": "The slab was cut from the bulk crystal, with 3 planes, of which the lowest is held. Its back is bare and relaxed. Its cell has 96 atoms.", "method": "Plane-wave PAW DFT, with a dipole correction, a 2×2 k-mesh shifted off Γ and 0.03 eV of Gaussian smearing, from which the energies are extrapolated to none. r²SCAN+rVV10 (cutoff 570 eV) chose the structures. PBEsol (510 eV) and rev-vdW-DF2 (510 eV) relaxed those again wherever they give a value, with no wider search. All are on r²SCAN+rVV10's lattice. HSE06+D3(BJ) (510 eV) gives single points on r²SCAN+rVV10's structures. In the DFT code each final energy had a search for lower electronic states with collinear spins, which doesn't try every magnetic order. There is no spin–orbit, zero-point or thermal term, and no vibrations were calculated. The free atom is in each method's lowest state, which needn't be the real atom's.", "search": "The learned potentials PET-MAD-S v1.6.0 and PET-OMat-S v1.0.0 (with D3) and a third one relaxed 490 random, grown and altered starts, and any that split or came within 4.3 Å of its periodic image was dropped. r²SCAN+rVV10 at 450 eV on a 1×1 k-mesh shifted off Γ began to relax 24 of their low structures, and went on with 6, of which 3 had the full settings. A potential also chose some of the relaxations' steps, but every structure here ends on DFT's own forces (at most 0.06 eV/Å, or 0.08 in the other relaxed methods).", "definitions": "A cluster is heaped if an atom sits on top of others, or stands over 1.2 Å above one and clearly further from the slab, so an upright one counts. Any other is called flat, and can be tilted, puckered or even three-dimensional. Either may be a saddle. One under which a bond of the slab has parted counts apart, as reacted. Reactions, alloying and defects weren't searched for. But for their difference, the energies are of the lower of flat and heaped, and a positive binding is a gain.", "known_errors": "This method missed our own marks against measurements. In r²SCAN+rVV10, dimers' binding on metals had a median error of 47% (0.09 eV; always guessing the measured median gives 34%), too strong in 6 of 14, with the right sign in 10 of 11 changes over 0.1 eV. Lone atoms' binding, nearly all on metals, had a median error of 26% (0.53 eV; always guessing the measured median gives 15%), too strong in 21 of 26, with the right sign in 48 of 62 changes over 0.1 eV. Whether the flat cluster of six is the lower gave the observed wetting in 50 of 59 pairs, and wrongly said 'wets' in 9 and 'does not wet' in 0, while guessing that metals alone are wetted gets 50. No nitride, silica or passivated face was among these. A search of twice the effort from another seed, on 25 random pairs of this sort, ended over 0.1 eV lower for 8 of 129 structures and as much higher for 1 (by at most 1.2 eV, or 11% of that one's binding against free atoms). It found 6 forms that the first hadn't, and missed 3. With a denser mesh (and a metal one layer thicker) or a wider sheet, the binding per atom of 12 clusters of four against free atoms moved by at most 0.09 eV (2%). Heaped less flat moved by at most 0.11 eV (10% of its mean size), but for one case whose new search missed the lowest heap, by 2.0 eV.", "doubts": ["Some of these results are doubtful; see the notes after them."], "energies_eV": {"heaped less flat, for the whole cluster (positive if flat is lower)": {"r²SCAN+rVV10": -1.08, "PBEsol": -1.28, "rev-vdW-DF2": -1.27, "HSE06+D3(BJ)": -0.88}, "binding per atom, against lone adatoms": {"r²SCAN+rVV10": 2.73, "PBEsol": 3.59, "rev-vdW-DF2": 3.37, "HSE06+D3(BJ)": 2.64}, "binding of the last atom, against a lone adatom": {"r²SCAN+rVV10": 3.76, "PBEsol": 4.68, "rev-vdW-DF2": 4.37}, "energy per atom over the bulk metal": {"r²SCAN+rVV10": 2.37, "PBEsol": 2.37, "rev-vdW-DF2": 2.32}, "binding per atom, against free atoms": {"r²SCAN+rVV10": 4.39, "PBEsol": 5.33, "rev-vdW-DF2": 5.02, "HSE06+D3(BJ)": 4.45}, "binding against two clusters, of 4 and 2 atoms": {"r²SCAN+rVV10": 3.52, "PBEsol": 3.9, "rev-vdW-DF2": 3.67, "HSE06+D3(BJ)": 3.27}, "binding against two clusters, of 3 and 3 atoms": {"r²SCAN+rVV10": 5.36, "PBEsol": 5.9, "rev-vdW-DF2": 5.55}}, "agreement_on_the_sign": {"heaped less flat, for the whole cluster (positive if flat is lower)": "all 4 methods agree", "binding per atom, against lone adatoms": "all 4 methods agree"}, "structures_in_r²SCAN+rVV10": {"surface_cell_ang": [[11.87, 0.0], [0.0, 11.87]], "flat": {"shape": "planar", "raised_atoms": 0, "distances_between_neighbours_ang": [2.21, 2.21, 2.51, 2.51, 2.54, 2.68, 2.68, 2.9, 2.9], "each_atom's_nearest_in_the_slab_ang": ["O 2.19", "O 2.24", "O 2.42, Mg 2.76", "O 2.19", "O 2.24", "O 2.42, Mg 2.76"], "heights_over_the_clean_slab's_highest_atom_but_H_ang": [2.16, 2.22, 2.38, 2.16, 2.22, 2.38], "largest_move_of_a_slab_atom_but_H_ang": 0.14, "bader_charge_e": -0.15, "atoms'_Hirshfeld_moments_muB": [0.2, 0.2, 0.5, -0.2, -0.2, -0.5], "moment_of_the_cell_muB": 0.0, "highest_filled_and_lowest_empty_level_on_the_mesh_from_the_vacuum_eV": [-4.02, -3.29], "binding_within_the_cluster_lifted_off_and_frozen_eV": 18.43, "binding_of_that_frozen_cluster_to_the_slab_eV": 6.81, "distance_to_its_periodic_image_ang": 6.7, "atoms_from_its_middle_ang": ["Nb -0.30 1.24 -0.09", "Nb -2.80 1.34 -0.03", "Nb -2.34 -0.81 0.12", "Nb 0.30 -1.24 -0.09", "Nb 2.80 -1.34 -0.03", "Nb 2.34 0.81 0.12"], "nearest_slab_atoms_ang": ["O -0.06 1.52 -2.25", "O 0.06 -1.52 -2.25", "O -3.03 1.53 -2.25", "O 3.03 -1.53 -2.25", "O 2.94 1.49 -2.13", "O -2.94 -1.49 -2.13", "Mg 1.51 -0.01 -2.38", "Mg -1.51 0.01 -2.38", "Mg 4.51 0.00 -2.19", "Mg -4.51 0.00 -2.19", "Mg -1.52 3.09 -2.23", "Mg 1.52 -3.09 -2.23", "Mg -4.49 3.02 -2.28", "Mg 4.49 -3.03 -2.28", "Mg 1.48 3.04 -2.19", "Mg -1.48 -3.04 -2.19"]}, "heaped": {"shape": "three-dimensional", "raised_atoms": 2, "distances_between_neighbours_ang": [2.21, 2.53, 2.53, 2.53, 2.53, 2.53, 2.53, 2.87, 2.87, 2.87, 2.87, 2.93], "each_atom's_nearest_in_the_slab_ang": ["O 2.16", "O 4.64", "O 2.24", "O 2.25", "O 2.16", "O 4.64"], "heights_over_the_clean_slab's_highest_atom_but_H_ang": [2.18, 4.53, 2.31, 2.32, 2.18, 4.53], "largest_move_of_a_slab_atom_but_H_ang": 0.16, "bader_charge_e": -0.05, "atoms'_Hirshfeld_moments_muB": [0.6, 0.1, 0.1, 0.1, 0.6, 0.1], "moment_of_the_cell_muB": 2.0, "highest_filled_and_lowest_empty_level_on_the_mesh_from_the_vacuum_eV": [-3.24, -2.72], "binding_within_the_cluster_lifted_off_and_frozen_eV": 21.57, "binding_of_that_frozen_cluster_to_the_slab_eV": 4.75, "distance_to_its_periodic_image_ang": 9.4, "atoms_from_its_middle_ang": ["Nb 1.46 1.46 -0.83", "Nb -0.78 -0.78 1.52", "Nb -1.03 1.03 -0.69", "Nb 1.03 -1.03 -0.69", "Nb -1.46 -1.46 -0.83", "Nb 0.78 0.78 1.52"], "nearest_slab_atoms_ang": ["O -1.56 -1.56 -2.99", "O 1.56 1.56 -2.99", "O -1.49 1.49 -2.84", "O 1.49 -1.49 -2.84", "Mg 0.00 0.00 -3.09", "Mg 0.00 3.08 -2.95", "Mg -3.08 0.00 -2.95", "Mg 3.08 0.00 -2.95", "Mg 0.00 -3.08 -2.95", "Mg 3.04 3.04 -3.09", "Mg -3.04 -3.04 -3.09"]}}, "states_in_HSE06+D3(BJ)": {"flat": {"moment_of_the_cell_muB": 0.0, "highest_filled_and_lowest_empty_level_on_the_mesh_from_the_vacuum_eV": [-4.03, -3.12]}, "heaped": {"moment_of_the_cell_muB": 2.0, "highest_filled_and_lowest_empty_level_on_the_mesh_from_the_vacuum_eV": [-3.16, -2.54]}, "clean slab": {"band_edges_from_the_vacuum_on_a_2x2_mesh_through_Gamma_eV": [-6.11, -1.22]}, "D3's_part_of_heaped_less_flat_which_can_jump_with_coordination_eV": 0.69}, "lone_adatom": {"binding_against_the_free_atom_eV": {"r²SCAN+rVV10": 1.66, "PBEsol": 1.74, "rev-vdW-DF2": 1.65, "HSE06+D3(BJ)": 1.82}, "in_r²SCAN+rVV10": {"each_atom's_nearest_in_the_slab_ang": ["O 2.21"], "heights_over_the_clean_slab's_highest_atom_but_H_ang": [2.29], "largest_move_of_a_slab_atom_but_H_ang": 0.08, "bader_charge_e": -0.03, "atoms'_Hirshfeld_moments_muB": [4.3], "moment_of_the_cell_muB": 5.0, "highest_filled_and_lowest_empty_level_on_the_mesh_from_the_vacuum_eV": [-3.16, -1.7]}}, "free_atom's_unpaired_electrons": {"r²SCAN+rVV10": 5.0, "PBEsol": 5.0, "rev-vdW-DF2": 5.0, "HSE06+D3(BJ)": 5.0}, "bulk_metal_cohesive_energy_eV": {"r²SCAN+rVV10": 6.76, "PBEsol": 7.7, "rev-vdW-DF2": 7.34}, "clean_slab_in_r²SCAN+rVV10": {"band_edges_from_the_vacuum_on_a_2x2_mesh_through_Gamma_eV": [-5.46, -1.36]}, "other_runs": "Those of the lone adatom, the clean slab and the other references are in this pair's record of two atoms, and each smaller cluster's in its own.", "notes_on_the_results": {"doubts": ["The program questioned the state or energy of the flat cluster in PBEsol (unconfirmed_state), the flat cluster in rev-vdW-DF2 (unconfirmed_state), the free atom in PBEsol (fractionally_occupied_shell) and the free atom in rev-vdW-DF2 (fractionally_occupied_shell)."]}, "run_times": ["relaxations with a learned potential, and not DFT, 5 runs (102 atoms): 1 to 32 s each on one shared H100.", "search for a cluster's structures on the learned potential PET-MAD-S v1.6.0 (102 atoms): 633 s on 8 vCPUs (AMD EPYC).", "search for a cluster's structures on the learned potential PET-OMat-S v1.0.0 (102 atoms): 378 s on 8 vCPUs (AMD EPYC).", "r²SCAN+rVV10 points of a first look at a cluster, in the DFT code, 10 runs (102 atoms): 14 to 27 s each on one H100.", "r²SCAN+rVV10 points of a first look at a cluster (first steps chosen on PET-OMat-S v1.0.0, corrected to them), in the DFT code, 6 runs (102 atoms): 24 to 37 s each on one H100.", "r²SCAN+rVV10 points of a first look at a cluster (first steps chosen on PET-MAD-S v1.6.0, corrected to them), in the DFT code, 8 runs (102 atoms): 25 to 80 s each on one H100.", "r²SCAN+rVV10 points that relax a cluster (first steps chosen on PET-MAD-S v1.6.0, corrected to them), in the DFT code, 3 runs (102 atoms): 16 to 33 s each on one H100.", "r²SCAN+rVV10 points that relax a cluster, in the DFT code, 2 runs (102 atoms): 13 to 18 s each on one H100.", "r²SCAN+rVV10 points that relax a cluster (first steps chosen on PET-OMat-S v1.0.0, corrected to them), in the DFT code (102 atoms): 48 s on one H100.", "r²SCAN+rVV10 points that relax a cluster, with the search for lower states (first steps chosen on PET-MAD-S v1.6.0, corrected to them), in the DFT code, 2 runs (102 atoms): 41 to 42 s each on one H100.", "r²SCAN+rVV10 points that relax a cluster, with the search for lower states, in the DFT code (102 atoms): 64 s on one H100.", "PBEsol points that relax a cluster, with the search for lower states (first steps chosen on PET-MAD-S v1.6.0, corrected to them), in the DFT code, 2 runs (102 atoms): 32 to 48 s each on one H100.", "rev-vdW-DF2 points that relax a cluster, with the search for lower states (first steps chosen on PET-MAD-S v1.6.0, corrected to them), in the DFT code, 2 runs (102 atoms): 34 to 49 s each on one H100.", "HSE06+D3(BJ) single point of a cluster on its slab, with the search for lower states, in the DFT code, 2 runs (102 atoms): 71 to 96 s each on one H100.", "r²SCAN+rVV10 single points of a cluster lifted off its slab, with the search for lower states, in the DFT code, 2 runs (6 atoms): 11 to 20 s each on one H100."]}